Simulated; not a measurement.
{"property": "nucleation of a metal on a surface: a small cluster, flat against heaped", "metal": "Sn", "atoms": 3, "substrate": "monolayer 1T-HfS₂", "series": ["Sn clusters on monolayer 1T-HfS₂, by the number of atoms", "Clusters of 3 atoms on monolayer 1T-HfS₂, by the metal", "Clusters of 3 Sn atoms, by the substrate"], "slab": "It's one free-standing layer. Its cell has 48 atoms.", "method": "Plane-wave PAW DFT, with a dipole correction, a 2×2 k-mesh and 0.03 eV of Gaussian smearing, from which the energies are extrapolated to none. r²SCAN+rVV10 (cutoff 450 eV) chose the structures. PBEsol (420 eV) and rev-vdW-DF2 (420 eV) relaxed those again wherever they give a value, with no wider search. Each of these has its own lattice constant. In the DFT code each final energy had a search for lower electronic states with collinear spins, which doesn't try every magnetic order. There is no spin–orbit, zero-point or thermal term, and no vibrations were calculated. The free atom is in each method's lowest state, which needn't be the real atom's.", "search": "The learned potentials PET-MAD-S v1.6.0 and PET-OMat-S v1.0.0 (with D3) and a third one relaxed 370 random, grown and altered starts, and any that split or came within 4.3 Å of its periodic image was dropped. r²SCAN+rVV10 at 450 eV on a 1×1 k-mesh shifted off Γ began to relax 16 of their low structures, and went on with 8, of which 3 had the full settings. A potential also chose some of the relaxations' steps, but every structure here ends on DFT's own forces (at most 0.06 eV/Å, or 0.08 in the other relaxed methods).", "definitions": "A cluster is heaped if an atom sits on top of others, or stands over 1.2 Å above one and clearly further from the slab, so an upright one counts. Any other is called flat, and can be tilted, puckered or even three-dimensional. Either may be a saddle. One under which a bond of the slab has parted counts apart, as reacted. Reactions, alloying and defects weren't searched for. But for their difference, the energies are of the lower of flat and heaped, and a positive binding is a gain.", "known_errors": "This method missed our own marks against measurements. In r²SCAN+rVV10, dimers' binding on metals had a median error of 47% (0.09 eV; always guessing the measured median gives 34%), too strong in 6 of 14, with the right sign in 10 of 11 changes over 0.1 eV. Lone atoms' binding, nearly all on metals, had a median error of 26% (0.53 eV; always guessing the measured median gives 15%), too strong in 21 of 26, with the right sign in 48 of 62 changes over 0.1 eV. Whether the flat cluster of six is the lower gave the observed wetting in 50 of 59 pairs, and wrongly said 'wets' in 9 and 'does not wet' in 0, while guessing that metals alone are wetted gets 50. No nitride, silica or passivated face was among these. A search of twice the effort from another seed, on 25 random pairs of this sort, ended over 0.1 eV lower for 8 of 129 structures and as much higher for 1 (by at most 1.2 eV, or 11% of that one's binding against free atoms). It found 6 forms that the first hadn't, and missed 3. With a denser mesh (and a metal one layer thicker) or a wider sheet, the binding per atom of 12 clusters of four against free atoms moved by at most 0.09 eV (2%). Heaped less flat moved by at most 0.11 eV (10% of its mean size), but for one case whose new search missed the lowest heap, by 2.0 eV.", "doubts": ["Some of these results are doubtful; see the notes after them."], "energies_eV": {"heaped less flat, for the whole cluster (positive if flat is lower)": {"r²SCAN+rVV10": 0.38, "PBEsol": 0.65, "rev-vdW-DF2": 0.56}, "binding per atom, against lone adatoms": {"r²SCAN+rVV10": 0.34, "PBEsol": 0.02, "rev-vdW-DF2": 0.15}, "binding of the last atom, against a lone adatom": {"r²SCAN+rVV10": 0.83, "PBEsol": 0.3, "rev-vdW-DF2": 0.63}, "binding per atom, against free atoms": {"r²SCAN+rVV10": 2.32, "PBEsol": 2.7, "rev-vdW-DF2": 2.48}}, "agreement_on_the_sign": {"heaped less flat, for the whole cluster (positive if flat is lower)": "all 3 methods agree", "binding per atom, against lone adatoms": "too close to tell, as a value is within 0.04 eV of zero"}, "structures_in_r²SCAN+rVV10": {"surface_cell_ang": [[14.53, 0.0], [7.27, 12.59]], "flat": {"shape": "planar", "raised_atoms": 0, "distances_between_neighbours_ang": [2.97, 2.97], "each_atom's_nearest_in_the_slab_ang": ["S 2.57", "S 2.68, S 2.77", "S 2.68, S 2.76"], "heights_over_the_clean_slab's_highest_atom_but_H_ang": [2.34, 2.06, 2.06], "largest_move_of_a_slab_atom_but_H_ang": 0.25, "bader_charge_e": 1.41, "atoms'_Hirshfeld_moments_muB": [0.0, 0.0, 0.0], "moment_of_the_cell_muB": 0.0, "work_function_eV": 4.28, "binding_within_the_cluster_lifted_off_and_frozen_eV": 4.55, "binding_of_that_frozen_cluster_to_the_slab_eV": 2.43, "distance_to_its_periodic_image_ang": 9.7, "atoms_from_its_middle_ang": ["Sn 0.96 -0.55 0.19", "Sn 0.74 2.39 -0.09", "Sn -1.70 -1.83 -0.10"], "nearest_slab_atoms_ang": ["S 0.84 -0.48 -2.38", "S -2.71 -0.52 -2.20", "S -0.90 2.61 -2.20", "S -0.96 -3.53 -2.15", "S 2.58 2.60 -2.15"]}, "heaped": {"shape": "planar", "raised_atoms": 1, "distances_between_neighbours_ang": [2.68, 2.81, 3.15], "each_atom's_nearest_in_the_slab_ang": ["S 2.89, Hf 3.09, S 3.14, S 3.22", "S 4.59", "S 2.73"], "heights_over_the_clean_slab's_highest_atom_but_H_ang": [2.1, 4.53, 2.56], "largest_move_of_a_slab_atom_but_H_ang": 0.47, "bader_charge_e": 0.55, "atoms'_Hirshfeld_moments_muB": [0.0, 0.0, 0.0], "moment_of_the_cell_muB": 0.0, "highest_filled_and_lowest_empty_level_on_the_mesh_from_the_vacuum_eV": [-5.28, -4.65], "binding_within_the_cluster_lifted_off_and_frozen_eV": 5.51, "binding_of_that_frozen_cluster_to_the_slab_eV": 1.08, "distance_to_its_periodic_image_ang": 11.9, "atoms_from_its_middle_ang": ["Sn 0.08 1.41 -0.96", "Sn -0.12 0.29 1.47", "Sn 0.03 -1.70 -0.51"], "nearest_slab_atoms_ang": ["S 0.15 -0.63 -3.01", "Hf 0.16 1.74 -4.04", "S -1.86 2.86 -2.95", "S 2.15 2.86 -2.96"]}}, "lone_adatom": {"binding_against_the_free_atom_eV": {"r²SCAN+rVV10": 1.99, "PBEsol": 2.68, "rev-vdW-DF2": 2.33}, "in_r²SCAN+rVV10": {"each_atom's_nearest_in_the_slab_ang": ["S 2.61, S 2.61, S 2.62"], "heights_over_the_clean_slab's_highest_atom_but_H_ang": [1.59], "largest_move_of_a_slab_atom_but_H_ang": 0.32, "bader_charge_e": 1.1, "atoms'_Hirshfeld_moments_muB": [0.0], "moment_of_the_cell_muB": 0.0, "work_function_eV": 4.52}}, "free_atom's_unpaired_electrons": {"r²SCAN+rVV10": 2.0, "PBEsol": 2.0, "rev-vdW-DF2": 2.0, "HSE06+D3(BJ)": 2.0}, "clean_slab_in_r²SCAN+rVV10": {"band_edges_from_the_vacuum_on_a_3x3_mesh_through_Gamma_eV": [-6.71, -5.08]}, "other_runs": "Those of the lone adatom, the clean slab and the other references are in this pair's record of two atoms, and each smaller cluster's in its own.", "notes_on_the_results": {"doubts": ["The program questioned the state or energy of the lone adatom in HSE06+D3(BJ) (excitonic_instability), the flat cluster of 2 in HSE06+D3(BJ) (excitonic_instability), the free atom in PBEsol (fractionally_occupied_shell) and the free atom in rev-vdW-DF2 (fractionally_occupied_shell)."]}, "run_times": ["relaxations with a learned potential, and not DFT, 4 runs (51 atoms): 1 to 12 s each on one shared H100.", "search for a cluster's structures on the learned potential PET-MAD-S v1.6.0 (51 atoms): 232 s on 8 vCPUs (AMD EPYC).", "search for a cluster's structures on the learned potential PET-OMat-S v1.0.0 (51 atoms): 160 s on 8 vCPUs (Intel Xeon).", "r²SCAN+rVV10 points of a first look at a cluster, in the DFT code, 8 runs (51 atoms): 11 to 15 s each on one H100.", "r²SCAN+rVV10 points of a first look at a cluster (first steps chosen on PET-MAD-S v1.6.0, corrected to them), in the DFT code, 3 runs (51 atoms): 18 to 19 s each on one H100.", "r²SCAN+rVV10 points of a first look at a cluster (first steps chosen on PET-OMat-S v1.0.0, corrected to them), in the DFT code, 5 runs (51 atoms): 17 to 21 s each on one H100.", "r²SCAN+rVV10 points that relax a cluster, in the DFT code, 5 runs (51 atoms): 8 to 10 s each on one H100.", "r²SCAN+rVV10 points that relax a cluster (first steps chosen on PET-MAD-S v1.6.0, corrected to them), in the DFT code (51 atoms): 43 s on one H100.", "r²SCAN+rVV10 points that relax a cluster (first steps chosen on PET-OMat-S v1.0.0, corrected to them), in the DFT code, 2 runs (51 atoms): 18 to 60 s each on one H100.", "r²SCAN+rVV10 points that relax a cluster, with the search for lower states, in the DFT code, 2 runs (51 atoms): 26 to 40 s each on one H100.", "r²SCAN+rVV10 points that relax a cluster, with the search for lower states (first steps chosen on PET-OMat-S v1.0.0, corrected to them), in the DFT code (51 atoms): 33 s on one H100.", "PBEsol points that relax a cluster, with the search for lower states, in the DFT code (51 atoms): 16 s on one H100.", "rev-vdW-DF2 points that relax a cluster, with the search for lower states, in the DFT code (51 atoms): 19 s on one H100.", "r²SCAN+rVV10 single points of a cluster lifted off its slab, with the search for lower states, in the DFT code, 2 runs (3 atoms): 9 to 10 s each on one H100.", "PBEsol points that relax a cluster, with the search for lower states (first steps chosen on PET-OMat-S v1.0.0, corrected to them), in the DFT code (51 atoms): 27 s on one H100.", "rev-vdW-DF2 points that relax a cluster, with the search for lower states (first steps chosen on PET-OMat-S v1.0.0, corrected to them), in the DFT code (51 atoms): 30 s on one H100."]}